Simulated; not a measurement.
{"formula": "YMn2GaC", "space_group": "Cmcm", "property": "altermagnetism and spin splitting", "method": {"name": "r²SCAN", "program": "dft", "known_error": "Its classing of a given order agreed with a second analysis for all 137 antiferromagnets in our tests, so it is as sure as the calculated order and structure."}, "notes": ["The remaining notes are on the crystal's structure and ground state.", "r²SCAN can give a metal moments that are too large, or that the real one lacks, and can choose the wrong order."], "values": {"is_altermagnet": false, "largest_spin_moment_within_a_sphere_μB": 2.55, "best_other_order_less_best_altermagnet_meV_per_magnetic_atom": -127}, "structure": {"cell": {"a": 3.805, "b": 10.936, "c": 7.323}, "sites": [["Y", "4c", 0, 0.4561, 0.25], ["Mn", "8f", 0, 0.1654, 0.06], ["Ga", "4c", 0, 0.7374, 0.25], ["C", "4a", 0, 0, 0]], "relaxed_in": "r²SCAN", "starting_structure": "a guess, made by putting other elements into a structure that a learned potential had relaxed, and scaling its cell"}, "ground_state": {"method": "r²SCAN", "program": "dft", "energy_above_hull_meV_per_atom": 58, "magnetic_order": "antiferromagnetic"}, "notes_on_the_results": {"notes": ["In the calculated order, spins are opposed in 2/3 of the Mn–Mn pairs at 2.79 Å and in none at 3.72 Å. The real crystal's pattern can be another.", "It isn't an altermagnet, since a translation takes one spin's atoms to the other's, which makes the two spins' bands the same at every k-point. Of the orders that were searched, the best altermagnet lies 127 meV per Mn higher. That compares the best order of each sort on the structure and k-points of the search's rougher runs, and so leaves out what each gains by relaxing."]}}